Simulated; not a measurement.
{"formula": "IrPd8", "space_group": "I4/mmm", "property": "magnetic ground state among collinear orders", "method": {"name": "r²SCAN", "program": "dft", "known_error": "On metals with no moment on V to Ni or in an f shell in our tests, it told rightly whether a magnet has a net moment or is an antiferromagnet in 4 of 7, gave moments to 7 of 18 that have no magnetic order, and made weak magnets' moments several times too large. Its competing phases and elements may have used any of our builds. Put on one zero, their energies agreed within 0.13 meV per atom in nine of ten, but about one magnetic run in fifty ended in another state."}, "notes": ["The moments are spins alone, and a site's is that within a sphere whose radius is about 0.4 of its atom's shortest bond.", "A label such as Pd1 counts that element's sites, in the structure's order.", "The values with spin–orbit coupling rest on a further run, with no atom moved and the spins started along c. All the others leave it out.", "The magnetic orders were compared without spin–orbit coupling, which is strong on Ir, and can change which is lowest.", "r²SCAN can give a metal moments that are too large, or that the real one lacks, and can choose the wrong order."], "caution": "Some of these results are doubtful; see the notes after them.", "structure": {"cell": {"a": 8.304, "c": 3.893}, "sites": [["Ir", "2a", 0, 0, 0], ["Pd", "8h", 0.3361, 0.3361, 0], ["Pd", "8i", 0.3315, 0, 0]], "relaxed_in": "r²SCAN", "starting_structure": "a guess, made by putting other elements into a known structure and scaling its cell"}, "values": {"magnetic_order": "ferromagnetic", "kind_of_order_is_decided_in_this_method": true, "net_moment_μB_per_formula_unit": 4.42, "magnetisation_T": 0.38, "site_moments_μB": {"Ir": 1.32, "Pd1": 0.39, "Pd2": 0.42}, "spin_polarisation_at_fermi_level_percent": -50, "with_spin_orbit": {"sizes_of_spin_moments_μB": {"Ir": 1.12, "Pd": 0.37}, "net_spin_moment_μB_per_formula_unit": 3.93}, "without_it_on_the_same_k_points": {"sizes_of_spin_moments_μB": {"Ir": 1.38, "Pd": 0.42}, "net_spin_moment_μB_per_formula_unit": 4.58}, "list_of_orders": [{"order": "parallel spins", "energy_meV_per_magnetic_atom": 0}, {"order": "spins opposed in 1/4 of the Ir–Ir pairs at 6.19 Å", "energy_meV_per_magnetic_atom": 64}, {"order": "spins opposed in half of the Ir–Ir pairs at 6.19 Å", "energy_meV_per_magnetic_atom": 116}, {"order": "spins opposed in all of the Ir–Ir pairs at 6.19 Å (0.9 μB on Ir)", "energy_meV_per_magnetic_atom": 126}]}, "ground_state": {"method": "r²SCAN", "program": "dft", "energy_above_hull_meV_per_atom": 63}, "notes_on_the_results": {"notes": ["By their coarse meshes of k-points, the list's energies can be several meV off.", "The polarisation is averaged over about 0.1 eV, and is negative since it favours the minority spin.", "This is the lowest state found from seven collinear starts. The list's distances and energies, per Ir, are from rougher runs with fewer k-points, on the structure relaxed from parallel spins. With the two compared states relaxed and with the full k-points, the best other state of short period (spins opposed in half of the pairs at 6.19 Å) lies 105 meV per Ir higher. Most of the moment lies outside the spheres of the atoms that count as magnetic, so these energies aren't couplings between those atoms' spins. An order that turns over less often, as with two layers up and two down, or unevenly, as with one spin in four, lies closer to parallel spins, at +64 meV per Ir in the rougher runs, but isn't counted as the best other state. The list leaves out the state without moments, which lies at +133."]}}